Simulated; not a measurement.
{"series": "The size of an interstitial Ge in crystals with a gap, at the charge 0", "what_changes": "the host", "about": "These values are gathered from the members' own records, and the series may have further members that aren't given here. A pair of members is compared in the methods that have both. The methods disagree on it if two put it in opposite orders, each by more than any stated margin, and it's otherwise too close to tell if one is within that margin. Signs are counted likewise. A percentage is null where the mean size is within the margin. Agreement between methods doesn't show that they're right.", "quantities": [{"quantity": "the relaxation volume, in Å³", "methods_and_checks": ["Plane-wave PAW DFT, from supercells' stresses, with each method on its own lattice. Against measurements, and as a share of their mean size, HSE06 missed the volumes of 12 dopants in Si, Ge, GaAs and diamond by 20% on average, the pressure shifts of 16 levels in Si, Ge, GaAs and InP by 19%, and the traceless dipoles of 6 defects in Si and diamond by 26%, with every clear sign right. Most of those levels' shifts are largely the band's own. No other host was checked, and so no oxide or nitride."], "members": [{"member": "SiGe ordered as zinc blende", "note": "The search met a lower arrangement of the same atoms, as another defect or with the host rebuilt, so this one is only metastable.", "HSE06": 17.8, "DD-r²SCAN": 17.9, "r²SCAN": 18.0}, {"member": "germanium", "note": "This volume may depend on the supercell."}, {"member": "silicon", "HSE06": 15.3, "DD-r²SCAN": 15.2, "r²SCAN": 15.1}]}]}